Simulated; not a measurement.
{"formula": "Sr4PdTi3O12", "space_group": "P-1", "property": "infrared spectrum", "method": {"name": "r²SCAN, from the harmonic vibrations at Γ and the Born charges", "program": "dft", "known_error": "In our tests of r²SCAN on 200 measured infrared and Raman lines of 41 crystals, half of the frequencies were within 1.6% and nine in ten within 7%, soft ones worst, but no intensity was compared with a measurement."}, "notes": ["By symmetry, the optical modes are 24Ag, seen in Raman spectra alone; and 33Au, seen in infrared spectra alone.", "Only a few kinds of bond are examined in naming a mode's motion, so it may also stretch others.", "The lines are at their harmonic, transverse frequencies. Stability away from Γ wasn't calculated. Intensities are areas, averaged over directions and for a mole of the formula as it's written. A relative one has the largest as 100, and is null where symmetry forbids the line. Only the main shares of the kinetic energy are given.", "The remaining notes are on the crystal's structure and ground state.", "In our tests on compounds of Rh, Ir, Pd, Pt or Au with oxygen or a halogen, the gap in r²SCAN was typically 30 to 50% narrower than HSE06's, which may itself be too wide."], "caution": "Some of these results are doubtful; see the notes after them.", "structure": {"cell": {"a": 5.515, "b": 5.515, "c": 7.85, "alpha": 90, "beta": 90.06, "gamma": 90}, "sites": [["Sr", "2i", 0.0004, 0.4999, 0.7481], ["Sr", "2i", 0.4995, 0.9997, 0.2519], ["Pd", "1a", 0, 0, 0], ["Ti", "1b", 0, 0, 0.5], ["Ti", "1e", 0.5, 0.5, 0], ["Ti", "1h", 0.5, 0.5, 0.5], ["O", "2i", -0.0001, 0.9955, 0.2528], ["O", "2i", 0.2205, 0.2853, 0.002], ["O", "2i", 0.2339, 0.7337, 0.5018], ["O", "2i", 0.2663, 0.2339, 0.4982], ["O", "2i", 0.2853, 0.7795, 0.9979], ["O", "2i", 0.5, 0.4963, 0.7497]], "relaxed_in": "r²SCAN", "starting_structure": "a guess, made by putting other elements into another crystal's structure, and relaxing or resizing it with learned potentials"}, "values": {"infrared_active_lines": 33, "strongest_line_cm-1": 74, "its_intensity_km_per_mol": 5866, "total_intensity_km_per_mol": 40283, "highest_polar_longitudinal_frequency_cm-1": 760, "lines": [{"frequency_cm-1": 28, "symmetry": "Ag", "relative_intensity": null, "raman_active": true, "kinetic_energy": "O 95%"}, {"frequency_cm-1": 30, "symmetry": "Ag", "relative_intensity": null, "raman_active": true, "kinetic_energy": "O 95%"}, {"frequency_cm-1": 73, "symmetry": "Au", "relative_intensity": 98, "raman_active": false, "kinetic_energy": "Ti 50%, O 38%", "motion": "stretches Ti–O"}, {"frequency_cm-1": 74, "symmetry": "Au", "relative_intensity": 100, "raman_active": false, "kinetic_energy": "Ti 48%, O 39%", "motion": "stretches Ti–O"}, {"frequency_cm-1": 76, "symmetry": "Au", "relative_intensity": 86, "raman_active": false, "kinetic_energy": "Ti 64%, O 26%", "motion": "stretches Ti–O"}, {"frequency_cm-1": 94, "symmetry": "Ag", "relative_intensity": null, "raman_active": true, "kinetic_energy": "O 90%"}, {"frequency_cm-1": 107, "symmetry": "Au", "relative_intensity": 1, "raman_active": false, "kinetic_energy": "Sr 82%"}, {"frequency_cm-1": 107, "symmetry": "Au", "relative_intensity": 1, "raman_active": false, "kinetic_energy": "Sr 82%"}, {"frequency_cm-1": 109, "symmetry": "Au", "relative_intensity": 0, "raman_active": false, "kinetic_energy": "Sr 97%"}, {"frequency_cm-1": 110, "symmetry": "Ag", "relative_intensity": null, "raman_active": true, "kinetic_energy": "Sr 96%"}, {"frequency_cm-1": 110, "symmetry": "Ag", "relative_intensity": null, "raman_active": true, "kinetic_energy": "Sr 96%"}, {"frequency_cm-1": 134, "symmetry": "Ag", "relative_intensity": null, "raman_active": true, "kinetic_energy": "O 72%, Sr 28%"}, {"frequency_cm-1": 142, "symmetry": "Ag", "relative_intensity": null, "raman_active": true, "kinetic_energy": "Sr 98%"}, {"frequency_cm-1": 143, "symmetry": "Ag", "relative_intensity": null, "raman_active": true, "kinetic_energy": "Sr 93%"}, {"frequency_cm-1": 147, "symmetry": "Ag", "relative_intensity": null, "raman_active": true, "kinetic_energy": "Sr 99%"}, {"frequency_cm-1": 158, "symmetry": "Au", "relative_intensity": 0, "raman_active": false, "kinetic_energy": "Sr 48%, Ti 32%"}, {"frequency_cm-1": 159, "symmetry": "Au", "relative_intensity": 0, "raman_active": false, "kinetic_energy": "Sr 48%, Ti 31%"}, {"frequency_cm-1": 167, "symmetry": "Au", "relative_intensity": 2, "raman_active": false, "kinetic_energy": "Sr 53%, Ti 25%"}, {"frequency_cm-1": 173, "symmetry": "Au", "relative_intensity": 12, "raman_active": false, "kinetic_energy": "O 61%, Ti 17%, Pd 15%"}, {"frequency_cm-1": 173, "symmetry": "Au", "relative_intensity": 12, "raman_active": false, "kinetic_energy": "O 61%, Ti 17%, Pd 15%"}, {"frequency_cm-1": 201, "symmetry": "Ag", "relative_intensity": null, "raman_active": true, "kinetic_energy": "Sr 66%, O 34%"}, {"frequency_cm-1": 250, "symmetry": "Au", "relative_intensity": 24, "raman_active": false, "kinetic_energy": "O 58%, Ti 36%"}, {"frequency_cm-1": 251, "symmetry": "Au", "relative_intensity": 23, "raman_active": false, "kinetic_energy": "O 58%, Ti 36%"}, {"frequency_cm-1": 262, "symmetry": "Au", "relative_intensity": 34, "raman_active": false, "kinetic_energy": "Ti 65%, O 33%"}, {"frequency_cm-1": 270, "symmetry": "Au", "relative_intensity": 7, "raman_active": false, "kinetic_energy": "O 84%"}, {"frequency_cm-1": 270, "symmetry": "Au", "relative_intensity": 1, "raman_active": false, "kinetic_energy": "O 91%"}, {"frequency_cm-1": 275, "symmetry": "Au", "relative_intensity": 38, "raman_active": false, "kinetic_energy": "O 54%, Pd 33%"}, {"frequency_cm-1": 282, "symmetry": "Ag", "relative_intensity": null, "raman_active": true, "kinetic_energy": "O 100%"}, {"frequency_cm-1": 282, "symmetry": "Ag", "relative_intensity": null, "raman_active": true, "kinetic_energy": "O 100%"}, {"frequency_cm-1": 288, "symmetry": "Au", "relative_intensity": 5, "raman_active": false, "kinetic_energy": "O 96%"}, {"frequency_cm-1": 290, "symmetry": "Au", "relative_intensity": 35, "raman_active": false, "kinetic_energy": "O 68%, Ti 24%"}, {"frequency_cm-1": 291, "symmetry": "Au", "relative_intensity": 31, "raman_active": false, "kinetic_energy": "O 70%, Ti 22%"}, {"frequency_cm-1": 315, "symmetry": "Au", "relative_intensity": 0, "raman_active": false, "kinetic_energy": "O 97%"}, {"frequency_cm-1": 328, "symmetry": "Ag", "relative_intensity": null, "raman_active": true, "kinetic_energy": "O 100%"}, {"frequency_cm-1": 328, "symmetry": "Ag", "relative_intensity": null, "raman_active": true, "kinetic_energy": "O 99%"}, {"frequency_cm-1": 352, "symmetry": "Au", "relative_intensity": 7, "raman_active": false, "kinetic_energy": "Ti 49%, O 36%, Pd 16%", "motion": "stretches Ti–O"}, {"frequency_cm-1": 356, "symmetry": "Au", "relative_intensity": 0, "raman_active": false, "kinetic_energy": "O 43%, Pd 34%, Ti 21%"}, {"frequency_cm-1": 356, "symmetry": "Au", "relative_intensity": 1, "raman_active": false, "kinetic_energy": "O 43%, Pd 33%, Ti 23%"}, {"frequency_cm-1": 388, "symmetry": "Ag", "relative_intensity": null, "raman_active": true, "kinetic_energy": "O 100%"}, {"frequency_cm-1": 425, "symmetry": "Ag", "relative_intensity": null, "raman_active": true, "kinetic_energy": "O 100%"}, {"frequency_cm-1": 425, "symmetry": "Ag", "relative_intensity": null, "raman_active": true, "kinetic_energy": "O 100%"}, {"frequency_cm-1": 457, "symmetry": "Au", "relative_intensity": 3, "raman_active": false, "kinetic_energy": "Ti 83%"}, {"frequency_cm-1": 457, "symmetry": "Au", "relative_intensity": 3, "raman_active": false, "kinetic_energy": "Ti 83%"}, {"frequency_cm-1": 464, "symmetry": "Ag", "relative_intensity": null, "raman_active": true, "kinetic_energy": "O 100%"}, {"frequency_cm-1": 485, "symmetry": "Au", "relative_intensity": 0, "raman_active": false, "kinetic_energy": "O 94%", "motion": "stretches Ti–O"}, {"frequency_cm-1": 492, "symmetry": "Ag", "relative_intensity": null, "raman_active": true, "kinetic_energy": "O 100%", "motion": "stretches Ti–O"}, {"frequency_cm-1": 495, "symmetry": "Au", "relative_intensity": 20, "raman_active": false, "kinetic_energy": "Ti 55%, O 45%"}, {"frequency_cm-1": 514, "symmetry": "Au", "relative_intensity": 6, "raman_active": false, "kinetic_energy": "O 98%", "motion": "stretches Ti–O"}, {"frequency_cm-1": 514, "symmetry": "Au", "relative_intensity": 6, "raman_active": false, "kinetic_energy": "O 98%", "motion": "stretches Ti–O"}, {"frequency_cm-1": 550, "symmetry": "Au", "relative_intensity": 46, "raman_active": false, "kinetic_energy": "O 89%", "motion": "stretches Pd–O"}, {"frequency_cm-1": 550, "symmetry": "Au", "relative_intensity": 46, "raman_active": false, "kinetic_energy": "O 89%", "motion": "stretches Pd–O"}, {"frequency_cm-1": 568, "symmetry": "Au", "relative_intensity": 36, "raman_active": false, "kinetic_energy": "O 86%", "motion": "stretches Pd–O"}, {"frequency_cm-1": 578, "symmetry": "Ag", "relative_intensity": null, "raman_active": true, "kinetic_energy": "O 99%", "motion": "stretches Ti–O"}, {"frequency_cm-1": 656, "symmetry": "Ag", "relative_intensity": null, "raman_active": true, "kinetic_energy": "O 100%", "motion": "stretches Pd–O and Ti–O"}, {"frequency_cm-1": 737, "symmetry": "Ag", "relative_intensity": null, "raman_active": true, "kinetic_energy": "O 100%", "motion": "stretches Ti–O and Pd–O"}, {"frequency_cm-1": 775, "symmetry": "Ag", "relative_intensity": null, "raman_active": true, "kinetic_energy": "O 100%", "motion": "stretches Ti–O and Pd–O"}, {"frequency_cm-1": 822, "symmetry": "Ag", "relative_intensity": null, "raman_active": true, "kinetic_energy": "O 100%", "motion": "stretches Ti–O"}]}, "ground_state": {"method": "r²SCAN", "program": "dft", "energy_above_hull_meV_per_atom": 0, "magnetic_order": "none"}, "notes_on_the_results": {"notes": ["The second strongest line, at 73 cm⁻¹, is 98% as strong as the strongest, so a small error could make them change places.", "The Born charges, as means over directions and each element's atoms, are 2.52 for Sr, 4.05 for Pd, 7.56 for Ti and −3.07 for O. A line's dipole needn't follow from the mean Born charges, since their principal values run from −5.79 to −1.40 for O.", "The lowest vibration at Γ, at 28 cm⁻¹, is too near zero to tell whether the crystal would distort.", "The remaining notes are on the crystal's structure and ground state.", "The crystal's structure is within 0.1 Å of space group P4/m."]}, "run_times": {"this_property": ["r²SCAN DFPT Γ-point phonons, permittivity and Born charges with their ground state (20 atoms, 96 k-points, further k-points of its own for the field's response): 7.0 min on 16 vCPUs (AMD EPYC).", "r²SCAN DFPT Γ-point phonons with their ground state (20 atoms, 378 k-points): 12 min on 16 vCPUs (Intel Xeon).", "Together these used 5.1 vCPU-hours."]}}